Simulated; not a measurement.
{"property": "migration barrier, by several methods", "host": "GaAs", "host_structure": "zinc-blende", "defect": "interstitial Si", "charge": 2, "unpaired_electrons": 0, "definition": "The highest point of the lowest path that was found on which the guest can travel without end in at least one direction, counted from the defect's lowest form (a form is a relaxed local minimum), at a fixed charge and spin. As for diffusion in equilibrium, the path needn't pass through that form, though a guest that starts there has to get out of it first. The guest may take a host atom's site while that atom stays beside it (within 3.3 Å for the lowest form, unless the path has a lower one, and about 4.7 Å on the way, or 0.3 Å more in the larger cell). It leaves out the energy to form the defect, and any trapping at others. That path is r²SCAN's, for travel in all three dimensions. A rough first look in r²SCAN tried the charges +4, +2 and 0. This one was taken as the lowest of those over part of the gap. It needn't be the stable one at a given Fermi level.", "in_every_method": "The structures are r²SCAN's, in fixed supercells on the host's r²SCAN lattice, and the other methods' values are at those. A method shares the doubts of those that it builds on. There is no zero-point, thermal or spin–orbit term, and the two functionals have no added dispersion term. The values are for supercells with no spin polarisation, and a state with opposite moments on two parts of the defect can be lower. A charged cell has a uniform background, and no correction, which would nearly cancel in a barrier.", "check_against_measurements": "The measured barriers were of guests and vacancies, mostly in silicon, all under 2.1 eV, and none of a halogen. RPA+ and CCSD(T) came no nearer than r²SCAN. The search can miss a lower form or path, which no later method would mend, and a measured barrier can include trapping or be along a harder direction.", "methods": [{"method": "r²SCAN", "program": "dft", "how": "Plane-wave PAW DFT, on the host's r²SCAN lattice, with the supercell fixed and all atoms free. Forms were relaxed from many starts and joined by climbing-image elastic bands, in r²SCAN at 420 eV, in 64 sites with 2×2×2 k-points. The search then went on from its low forms and hops in 216 sites with one mean-value k-point. In all it took 117 relaxations and 84 bands in r²SCAN. r²SCAN's barrier is from single points on the deciding structures, at 520 eV with 2×2×2 k-points. Those runs were made earlier, and aren't among the times below.", "known_error": "It missed 20 measured barriers in covalent semiconductors by 0.11 eV on average (at worst 0.75 too low).", "barrier_eV": 1.01}, {"method": "HSE06", "program": "dft", "how": "r²SCAN's value, plus the change from r²SCAN to HSE06 in self-consistent single points, in 64 sites at 520 eV with 2×2×2 k-points.", "known_error": "It missed 20 measured barriers in covalent semiconductors by 0.14 eV on average (at worst 0.76 too low).", "barrier_eV": 1.07}, {"method": "RPA+ on r²SCAN's orbitals", "program": "dft", "how": "r²SCAN's value, plus the change from r²SCAN to exact exchange with random-phase correlation and a local short-range correction, evaluated once on r²SCAN's orbitals. That is for the whole cell of 64 sites at 500 eV, without the cores' correlation, at the one k-point (½, ½, 0).", "known_error": "It missed 19 measured barriers in covalent semiconductors by 0.11 eV on average (at worst 0.78 too low). Another k-point moved its change by up to 0.24 eV in a test with a small gap, and by 0.03 or less in four others.", "barrier_eV": 1.0, "each_run_with_its_scf": ["32.6 minutes on 32 vCPUs, with 25 GiB", "32.5 minutes on 32 vCPUs, with 25 GiB"]}, {"method": "RPA+ on HSE06's orbitals", "program": "dft", "how": "HSE06's value, plus the change from HSE06 to exact exchange with random-phase correlation and a local short-range correction, evaluated once on HSE06's orbitals. That is for the whole cell of 64 sites at 500 eV, without the cores' correlation, at the one k-point (½, ½, 0).", "known_error": "It missed 20 measured barriers in covalent semiconductors by 0.11 eV on average (at worst 0.77 too low). Other k-points moved its change by up to 0.05 eV in five hops in Si and Ge.", "barrier_eV": 1.0, "each_run_with_its_scf": ["48.5 minutes on 32 vCPUs, with 32 GiB", "42.6 minutes on 32 vCPUs, with 32 GiB"]}, {"method": "CCSD(T) embedded in RPA+", "program": "dft", "how": "The value in RPA+ on HSE06's orbitals, plus the change when coupled cluster with singles, doubles and perturbative triples replaces it for a region around the defect, in the same cell and at the same k-point. It keeps about 8 to 11 virtual natural orbitals for each occupied one, with an MP2 correction for more. The rest of the crystal stays in RPA+.", "known_error": "It missed 20 measured barriers in covalent semiconductors by 0.11 eV on average (at worst 0.73 too low). A larger region or more virtual orbitals moved it by up to 0.03 eV in five simple closed-shell hops.", "why_null": "It wasn't run, since a region of whole shells, with all the nearest neighbours of the atoms that change, would have over about 48 occupied orbitals, the limit that was set for these machines' memory.", "barrier_eV": null}], "structures": {"about": "r²SCAN's places in the smaller cell, in Å, of the atoms near the change, at the minimum and then at the saddle, where like atoms are paired by nearness. The saddle needn't lie beside the minimum, so the arrows needn't show a single hop, and an atom's periodic image may be nearer to the guest than the place that is shown.", "unit_cell_ang": [[5.667, 0.0, 0.0], [0.0, 5.667, 0.0], [0.0, 0.0, 5.667]], "supercell_ang": [[0.0, -11.334, 0.0], [-11.334, 0.0, 0.0], [0.0, 0.0, -11.334]], "atoms": ["Si 0.00 0.00 0.00 → -0.20 -0.20 0.46", "Ga 1.50 1.49 1.48 → 1.47 1.47 0.54", "As 1.37 1.37 -1.49 → 1.75 1.75 -1.84", "As -1.48 1.38 1.37 → -1.64 1.34 1.53", "As 1.37 -1.48 1.37 → 1.34 -1.64 1.53", "As -1.40 -1.40 -1.40 → -1.31 -1.31 -1.35", "Ga 2.82 -0.07 -2.89 → 2.91 -0.06 -2.95", "Ga -0.07 2.82 -2.90 → -0.06 2.91 -2.95", "Ga 2.92 2.93 -0.16 → 3.14 3.14 -0.32", "Ga 2.92 -0.15 2.92 → 2.77 -0.08 2.86", "Ga -0.15 2.92 2.91 → -0.08 2.77 2.86", "As 4.26 1.39 1.39 → 4.13 1.39 1.30", "As 1.39 4.27 1.38 → 1.39 4.13 1.30", "As 1.39 1.39 4.26 → 1.37 1.37 4.24"]}, "run_times": ["r²SCAN single point, in the DFT code, 2 runs (65 atoms): 35 to 46 s each on 16 vCPUs (AMD EPYC).", "HSE06 single point, in the DFT code, 2 runs (65 atoms): 190 to 191 s each on 16 vCPUs (AMD EPYC).", "RPA+ single point on r²SCAN's orbitals, in the DFT code, 2 runs (65 atoms): 1,951 to 1,956 s each on 32 vCPUs (AMD EPYC).", "RPA+ single point on HSE06's orbitals, in the DFT code, 2 runs (65 atoms): 2,559 to 2,911 s each on 32 vCPUs (AMD EPYC)."]}